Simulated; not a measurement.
{"formula": "Fr3Ag2F9", "space_group": "P-3m1", "property": "relaxed structure and formation energy", "method": {"name": "r²SCAN", "program": "dft", "known_error": "On oxides and halides in our tests, it missed measured formation enthalpies by 0.07 eV per atom and volumes by 1% on average."}, "notes": ["A learned potential took the relaxation's first steps, and DFT finished it. No distortion of lower symmetry was looked for, except any that an order of spins or orbitals brings, so the crystal may be unstable against one.", "The values with spin–orbit coupling rest on a further run, with no atom moved and the spins started along c. All the others leave it out.", "The hull is built from a list of measured and predicted phases of these elements, in the same method. Most of those were relaxed by a learned potential and then loosely by DFT, which in a few left the potential's cell as it was.", "A label such as Fr1 counts that element's sites, in the structure's order.", "The formation energy is relative to bcc Fr (a calculated form, as the solid has never been made), fcc Ag and F₂ molecules.", "Our list of phases has no other structure of this formula, so none was compared.", "Nearly all the compounds of Fr from which the hull is built are copies of like elements' compounds, so a missing competing phase is likelier than usual.", "Francium has no stable isotope, so this crystal is radioactive.", "r²SCAN can choose the wrong magnetic order, or give one to a crystal that really has none."], "caution": "Some of these results are doubtful; see the notes after them.", "values": {"formation_energy_eV_per_atom": -2.009, "energy_above_hull_meV_per_atom": 25, "band_gap_eV": 1.34, "gap_is_direct": false, "least_direct_gap_eV": 1.39, "density_g_per_cm3": 6.2, "volume_Å3_per_atom": 20.19, "magnetic_order": "antiferromagnetic", "kind_of_order_is_decided_in_this_method": true, "net_moment_μB_per_formula_unit": 0.0, "formation_energy_with_spin_orbit_eV_per_atom": -2.012, "band_gap_with_spin_orbit_eV": 1.32, "dimensions_of_bonding": 3, "is_polar": false, "nearest_neighbours_Å": {"Ag–F": 2.03, "Fr–F": 3.1}, "neighbours": {"Fr1": "12 F (6 at 3.10 and 6 at 3.18 Å) [FrF₁₂ cuboctahedron]", "Fr2": "12 F (6 at 3.24, 3 at 3.25 and 3 at 3.44 Å) [distorted FrF₁₂ cuboctahedron]", "Ag": "6 F (3 at 2.03 and 3 at 2.17 Å) [AgF₆ octahedron, angles 88 to 95°]", "F1": "2 Ag at 2.17 Å (180° apart) and 4 Fr (2 at 3.18 and 2 at 3.44 Å)", "F2": "1 Ag at 2.03 Å and 4 Fr (1 at 3.10, 2 at 3.24 and 1 at 3.25 Å)"}, "shortest_distances_of_other_pairs_Å": {"Fr–Ag": 3.85}, "lowest_mixture_of_other_formulas": [{"formula": "FrAgF4", "space_group": "C2/c", "share_of_atoms": 0.643, "formation_energy_eV_per_atom": -1.901, "structure_is_by_analogy": true}, {"formula": "Fr3AgF6", "space_group": "P2_1/c", "share_of_atoms": 0.357, "formation_energy_eV_per_atom": -2.273, "structure_is_by_analogy": true}], "energy_above_that_mixture_meV_per_atom": 25}, "structure": {"cell": {"a": 6.365, "c": 8.059}, "sites": [["Fr", "1a", 0, 0, 0], ["Fr", "2d", "1/3", "2/3", 0.3614], ["Ag", "2d", "1/3", "2/3", 0.8578], ["F", "3e", 0.5, 0, 0], ["F", "6i", 0.1845, 0.8155, 0.709]], "relaxed_in": "r²SCAN", "before_relaxation": {"source": "a guess, made by putting other elements into another crystal's structure, with its cell estimated from like compounds, by learned potentials and a fit to DFT's volumes", "space_group": "P-3m1", "cell": {"a": 6.338, "c": 8.076}, "sites": [["Fr", "1a", 0, 0, 0], ["Fr", "2d", "1/3", "2/3", 0.3685], ["Ag", "2d", "1/3", "2/3", 0.856], ["F", "3e", 0.5, 0, 0], ["F", "6i", 0.1795, 0.8205, 0.7054]]}}, "notes_on_the_results": {"notes": ["Through its 6 F, Ag shares corners with 3 Ag (Ag–F–Ag 180°). That count leaves out Fr.", "The relaxed crystal is itself among the listed phases, one built by analogy with a form of Cs₃Ag₂F₉.", "The band gap is indirect, from K to L. The least direct gap lies at a point near k = (0.44, 0.11, 0.47). Here k is in the reciprocal axes of the conventional cell.", "Without a U, the gap in r²SCAN of a compound with moments on an open d shell can be several times too narrow."]}, "run_times": {"relaxation_and_ground_state": ["The learned potential PET-MAD, first guess at the structure, which DFT may not use (14 atoms): 11 s on 4 vCPUs (AMD EPYC).", "r²SCAN single point, 10 runs (14 atoms): from 20 s (144 k-points, light settings) to 2.6 min (144 k-points, spin-polarised) on 4 vCPUs (Intel Xeon), summing to 8.9 min.", "r²SCAN single point, 7 runs: from 17 s (14 atoms, 384 k-points) to 81 s (28 atoms, 72 k-points, spin-polarised, light settings) on 16 vCPUs (Intel Xeon), summing to 5.8 min.", "r²SCAN relaxation, 5 runs (14 atoms, 5 steps): from 33 s (144 k-points) to 69 s (144 k-points, spin-polarised) on 16 vCPUs (Intel Xeon), summing to 3.7 min.", "r²SCAN single point with band energies, 2 runs (14 atoms, 144 k-points, spin-polarised): 56 s (bands at 44 k-points) and 83 s (bands at 47 k-points) on 16 vCPUs (Intel Xeon).", "r²SCAN single point with band energies (14 atoms, 18 k-points, bands at 12 k-points, spin-polarised): 55 s on 4 vCPUs (Intel Xeon).", "r²SCAN+SOC single point with band energies (14 atoms, 18 k-points, bands at 12 k-points): 81 s on 16 vCPUs (Intel Xeon).", "Together these used 4.2 vCPU-hours."]}}